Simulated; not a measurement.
{"material": "R-3 MgPSe₃(0001) on Cmcm BaPdS₂(110)", "family": "junctions of semiconductors and insulators", "design": {"substrate": "BaPdS2", "film": "MgPSe3", "fit": 1}, "method": "One abrupt interface between two stoichiometric slabs in vacuum, at 0 K, with the film strained to the substrate. Indices are on the axes of each space group's standard setting. Each crystal was relaxed beforehand in r²SCAN+rVV10 in VASP. The learned potential PET-MAD ranked its faces and endings, and with D3 chose the arrangement, and but for magnetic metals and some other magnets set the film's thinning and inner displacements and each slab's far face, which DFT holds as they are. r²SCAN+rVV10 in our DFT code (PAW, 480 eV, dipole correction) relaxed up to 6 Å on each side of the interface, and the same atoms of each slab alone, for up to three pairs of endings. The values are those of the pair with the highest work of separation less the cost of its two cuts, which is the potential's less what the bare slabs gain in DFT. Band edges are those of the unstrained bulk crystals in HSE06, plus any spin–orbit shift from r²SCAN in VASP, lined up by the atoms' potentials in each slab's middle, and followed to the interface along any field there.", "check_against_measurements": {"summary": "The valence offsets were compared with published measurements on 103 pairs, whatever face was measured, and the conduction offsets on 40, many of them derived from measured gaps. They were 0.91 and 0.93 eV off (root mean square). Half of the valence offsets were within 0.38 eV, but 19 missed by over 1 eV, and the worst by 3.9 eV. Sorted afterwards, those with a face that is said to be made neutral by a partly filled plane, or with a warning of a field, did no better than predicting no change, and those with a gap of over 6 eV were about 1.2 eV off. The work and the dipole are unchecked. About a fifth of the library was added after this comparison: most of its magnets, ordered alloys and semimetals, every crystal of over 24 atoms, and those with Pr, Nd or a noble gas.", "properties": {"valence offset": {"bar": "missed, with a mean error in a change of 0.92 eV, against a bar of 0.35 and 1.76 for predicting no change", "least_change_taken_as_resolved": "0.95 eV"}, "conduction offset": {"bar": "missed, with a mean error in a change of 0.70 eV, against a bar of 0.35 and 1.42 for predicting no change", "least_change_taken_as_resolved": "0.95 eV"}}}, "known_limit": "Our DFT code often warns that a k-mesh, which is shifted off Γ, lacks the crystal's symmetry. For 107 bulk crystals with that warning, the HSE06 gaps were within 0.1 eV of VASP's. Its effect on the slabs is untested.", "warnings": ["Nothing tests how far the two crystals would react in time, or whether this interface could be grown. Other faces, endings or oxygen contents can give very different values."], "substrate": {"formula": "BaPdS2", "space_group": "Cmcm", "lattice_lengths_A": [6.777, 10.667, 5.605], "face": "(110)", "cells_in_the_ending": 1, "outer_planes_before_relaxing": "BaS, S at 1.2 Å, Pd₂ at 2.0 Å, S at 2.8 Å", "on_the_relaxed_bare_face": "each element's outermost atom lies at a depth of 0.0 Å for S, 0.2 Å for Ba and 1.9 Å for Pd", "hse06_gap_eV": 1.2, "r2scan_rvv10_gap_without_spin_orbit_coupling_eV": 0.33, "spin_orbit_coupling_included": true, "bare_ionisation_energy_eV": 4.14, "bare_electron_affinity_eV": 2.94}, "film": {"formula": "MgPSe3", "space_group": "R-3", "lattice_lengths_A": [6.392, 6.392, 20.19], "face": "(0001)", "cells_in_the_ending": 1, "outer_planes_before_relaxing": "Se₃, P at 0.6 Å, Mg₂ at 1.7 Å, P at 2.8 Å", "on_the_relaxed_bare_face": "each element's outermost atom lies at a depth of 0.0 Å for Se, 0.6 Å for P and 1.7 Å for Mg", "note": "The lattice lengths are the unstrained crystal's, and the bare levels the strained film's.", "hse06_gap_eV": 3.0, "r2scan_rvv10_gap_without_spin_orbit_coupling_eV": 2.45, "spin_orbit_coupling_included": true, "bare_ionisation_energy_eV": 6.61, "bare_electron_affinity_eV": 3.61}, "fit": "2 cells of MgPSe₃(0001) on 2 of BaPdS₂(110), with [1-210] along [1-10], in 70.8 Å² and 124 atoms; the film is strained by +1.2% and −1.1% in the plane and +0.2% along its normal", "values": {"valence_offset_eV": -2.09, "conduction_offset_eV": -0.29, "work_of_separation_J_per_m2": 0.3, "shortest_distance_across_A": 3.42, "interface_dipole_eV": 0.38, "alignment": "staggered (type II), with the lower conduction edge in MgPSe₃ and the higher valence edge in BaPdS₂"}, "standard_errors": {}, "definitions": {"valence_offset_eV": "The film's valence edge less the substrate's.", "conduction_offset_eV": "The film's conduction edge less the substrate's.", "work_of_separation_J_per_m2": "The energy to part the interface into two relaxed slabs, with the film still strained.", "shortest_distance_across_A": "The shortest distance between an atom of the substrate and one of the film.", "interface_dipole_eV": "How far joining raises the film's levels against the substrate's, from where a common vacuum level puts them."}, "search": ["the learned potential PET-MAD, with D3's dispersion, relaxed 32 placings, and has a work of separation of 0.44 J/m² for this one", "BaPdS₂ ends, before relaxing and in one cell of its face, in BaS, S at 1.2 Å, Pd₂ at 2.0 Å, S at 2.8 Å", "MgPSe₃ ends, before relaxing and in one cell of its face, in Se₃, P at 0.6 Å, Mg₂ at 1.7 Å, P at 2.8 Å"], "other_endings": [], "bonding": "shortest distance across 3.42 Å (Se–S, the film's atom first); contacts within 1.17 times their covalent radii and 0.7 Å of both atoms' shortest: Se–Ba 5.6 per nm² at 3.61–3.68 Å", "structure": {"cell_A": [[0.0, 6.319, 0.0], [-11.21, 0.0, 0.0], [0.0, 0.0, 56.0]], "symbols": "Ba S S Pd Pd S S Ba Ba S S Pd Pd S S Ba Ba S S Pd Pd S S Ba Ba S S Pd Pd S S Ba Ba S S Pd Pd S S Ba Ba S S Pd Pd S S Ba Ba S S Pd Pd S S Ba Ba S S Pd Pd S S Ba Se Se Se P Mg Mg P Se Se Se Se Se Se P Mg Mg P Se Se Se Se Se Se P Mg Mg P Se Se Se Se Se Se P Mg Mg P Se Se Se Se Se Se P Mg Mg P Se Se Se Se Se Se P Mg Mg P Se Se Se", "substrate_atoms": 64, "positions_from_the_learned_potential_A": [[-1.4, 1.13, 7.8], [-1.4, 4.35, 7.59], [-4.2, 6.27, 8.62], [-2.81, 4.51, 9.47], [-5.59, 4.5, 9.46], [-1.4, 2.8, 10.33], [-4.2, 4.59, 11.41], [-4.2, 1.38, 11.52], [-1.4, 4.12, 13.22], [-1.4, 0.94, 13.31], [-4.2, 2.68, 14.41], [-2.8, 0.95, 15.22], [-5.6, 0.95, 15.22], [-1.4, 5.54, 16.03], [-4.2, 0.96, 17.13], [-4.2, 4.1, 17.22], [-1.4, 0.49, 18.94], [-1.4, 3.63, 19.03], [-4.2, 5.36, 20.13], [-2.8, 3.63, 20.94], [-5.6, 3.63, 20.94], [-1.4, 1.9, 21.75], [-4.2, 3.64, 22.85], [-4.2, 0.46, 22.94], [-1.4, 3.17, 24.7], [-1.4, 6.28, 24.7], [-4.19, 1.79, 25.84], [-2.79, 0.05, 26.66], [-5.61, 0.04, 26.63], [-1.4, 4.63, 27.55], [-4.22, 0.18, 28.48], [-4.2, 3.41, 28.51], [-7.0, 1.13, 7.8], [-7.01, 4.35, 7.59], [-9.81, 6.27, 8.62], [-8.41, 4.51, 9.47], [-11.2, 4.5, 9.46], [-7.0, 2.8, 10.33], [-9.81, 4.59, 11.41], [-9.81, 1.38, 11.52], [-7.01, 4.12, 13.22], [-7.01, 0.94, 13.31], [-9.81, 2.68, 14.41], [-8.41, 0.95, 15.22], [0.0, 0.95, 15.22], [-7.01, 5.54, 16.03], [-9.81, 0.96, 17.13], [-9.81, 4.1, 17.22], [-7.01, 0.49, 18.94], [-7.01, 3.63, 19.03], [-9.81, 5.36, 20.13], [-8.41, 3.63, 20.94], [0.0, 3.63, 20.94], [-7.01, 1.9, 21.75], [-9.81, 3.64, 22.85], [-9.81, 0.46, 22.94], [-7.01, 3.16, 24.68], [-7.0, 6.28, 24.67], [-9.81, 1.79, 25.84], [-8.39, 0.05, 26.63], [-11.21, 0.04, 26.66], [-7.0, 4.61, 27.5], [-9.78, 0.17, 28.48], [-9.8, 3.4, 28.52], [-1.38, 6.27, 48.41], [-5.06, 6.26, 48.41], [-3.23, 3.1, 48.41], [-3.22, 0.99, 47.81], [-1.36, 4.15, 46.7], [-5.09, 4.15, 46.69], [-3.22, 0.98, 45.6], [-5.07, 2.02, 44.99], [-1.39, 2.03, 44.99], [-3.21, 5.2, 44.99], [-3.24, 3.07, 41.71], [-1.31, 6.2, 41.71], [-10.7, 3.05, 41.71], [-5.08, 4.1, 41.11], [-3.22, 0.94, 40.01], [-1.34, 4.1, 39.98], [-10.69, 0.94, 38.89], [-1.32, 1.97, 38.29], [-3.25, 5.16, 38.28], [-5.07, 2.0, 38.29], [-10.73, 3.01, 34.96], [-3.19, 2.99, 34.97], [-1.37, 6.15, 34.94], [-1.36, 4.04, 34.36], [-10.71, 0.89, 33.29], [-3.21, 0.89, 33.27], [-1.36, 4.03, 32.15], [-3.2, 5.08, 31.54], [-10.73, 5.09, 31.54], [-1.35, 1.94, 31.48], [-6.99, 3.11, 48.41], [-10.66, 3.11, 48.41], [-8.83, 6.26, 48.41], [-8.83, 4.15, 47.81], [-6.96, 0.99, 46.7], [-10.7, 0.99, 46.69], [-8.83, 4.14, 45.6], [-10.67, 5.18, 44.99], [-7.0, 5.19, 44.99], [-8.82, 2.04, 44.99], [-8.84, 6.23, 41.71], [-6.91, 3.04, 41.71], [-5.09, 6.21, 41.71], [-10.69, 0.94, 41.11], [-8.82, 4.1, 40.01], [-6.95, 0.94, 39.98], [-5.08, 4.1, 38.89], [-6.93, 5.13, 38.29], [-8.86, 2.0, 38.28], [-10.67, 5.16, 38.29], [-5.11, 6.21, 34.97], [-8.8, 6.19, 34.97], [-6.97, 3.01, 34.98], [-6.96, 0.91, 34.37], [-5.1, 4.08, 33.33], [-8.82, 4.08, 33.31], [-6.96, 0.88, 32.15], [-8.81, 1.96, 31.6], [-5.12, 1.98, 31.6], [-6.95, 5.11, 31.53]], "relaxed_positions_A": [[-1.4, 1.13, 7.8], [-1.4, 4.35, 7.59], [-4.2, 6.27, 8.62], [-2.81, 4.51, 9.47], [-5.59, 4.5, 9.46], [-1.4, 2.8, 10.33], [-4.2, 4.59, 11.41], [-4.2, 1.38, 11.52], [-1.4, 4.12, 13.22], [-1.4, 0.94, 13.31], [-4.2, 2.68, 14.41], [-2.8, 0.95, 15.22], [-5.6, 0.95, 15.22], [-1.4, 5.54, 16.03], [-4.2, 0.96, 17.13], [-4.2, 4.1, 17.22], [-1.4, 0.49, 18.94], [-1.4, 3.63, 19.03], [-4.2, 5.36, 20.13], [-2.8, 3.63, 20.94], [-5.6, 3.63, 20.94], [-1.4, 1.9, 21.75], [-4.2, 3.64, 22.85], [-4.2, 0.46, 22.94], [-1.4, 3.17, 24.68], [-1.4, 6.29, 24.77], [-4.19, 1.74, 25.83], [-2.79, 0.03, 26.71], [-5.61, 0.03, 26.68], [-1.4, 4.61, 27.59], [-4.23, 0.17, 28.55], [-4.2, 3.4, 28.4], [-7.0, 1.13, 7.8], [-7.01, 4.35, 7.59], [-9.81, 6.27, 8.62], [-8.41, 4.51, 9.47], [-11.2, 4.5, 9.46], [-7.0, 2.8, 10.33], [-9.81, 4.59, 11.41], [-9.81, 1.38, 11.52], [-7.01, 4.12, 13.22], [-7.01, 0.94, 13.31], [-9.81, 2.68, 14.41], [-8.41, 0.95, 15.22], [0.0, 0.95, 15.22], [-7.01, 5.54, 16.03], [-9.81, 0.96, 17.13], [-9.81, 4.1, 17.22], [-7.01, 0.49, 18.94], [-7.01, 3.63, 19.03], [-9.81, 5.36, 20.13], [-8.41, 3.63, 20.94], [0.0, 3.63, 20.94], [-7.01, 1.9, 21.75], [-9.81, 3.64, 22.85], [-9.81, 0.46, 22.94], [-7.0, 3.17, 24.66], [-7.0, 6.29, 24.73], [-9.81, 1.74, 25.83], [-8.39, 0.03, 26.68], [-11.21, 0.03, 26.71], [-7.0, 4.59, 27.54], [-9.77, 0.18, 28.54], [-9.8, 3.39, 28.4], [-1.4, 6.28, 48.41], [-5.07, 6.27, 48.41], [-3.24, 3.11, 48.41], [-3.24, 1.0, 47.81], [-1.37, 4.16, 46.7], [-5.11, 4.15, 46.69], [-3.24, 0.99, 45.6], [-5.08, 2.02, 44.99], [-1.41, 2.04, 44.99], [-3.23, 5.21, 44.99], [-3.25, 3.08, 41.71], [-1.32, 6.21, 41.71], [-10.71, 3.06, 41.71], [-5.1, 4.11, 41.1], [-3.23, 0.95, 40.01], [-1.36, 4.11, 39.98], [-10.7, 0.95, 38.89], [-1.34, 1.98, 38.28], [-3.27, 5.17, 38.28], [-5.08, 2.01, 38.28], [-10.72, 3.01, 34.96], [-3.19, 2.99, 34.97], [-1.37, 6.16, 34.94], [-1.36, 4.04, 34.36], [-10.71, 0.9, 33.24], [-3.22, 0.9, 33.22], [-1.36, 4.05, 32.15], [-3.19, 5.09, 31.51], [-10.74, 5.1, 31.51], [-1.35, 1.95, 31.48], [-7.0, 3.12, 48.41], [-10.68, 3.11, 48.41], [-8.85, 6.27, 48.41], [-8.84, 4.16, 47.81], [-6.98, 1.0, 46.7], [-10.71, 0.99, 46.69], [-8.84, 4.15, 45.6], [-10.69, 5.18, 44.99], [-7.01, 5.2, 44.99], [-8.83, 2.05, 44.99], [-8.86, 6.24, 41.71], [-6.93, 3.05, 41.71], [-5.11, 6.21, 41.71], [-10.7, 0.95, 41.1], [-8.84, 4.11, 40.01], [-6.96, 0.95, 39.98], [-5.1, 4.11, 38.89], [-6.94, 5.14, 38.28], [-8.87, 2.01, 38.28], [-10.69, 5.17, 38.28], [-5.12, 6.21, 34.96], [-8.8, 6.19, 34.96], [-6.98, 3.02, 34.98], [-6.96, 0.92, 34.36], [-5.1, 4.09, 33.29], [-8.83, 4.09, 33.26], [-6.96, 0.91, 32.13], [-8.81, 1.98, 31.58], [-5.12, 1.99, 31.59], [-6.96, 5.14, 31.51]], "largest_force_eV_per_A": 0.016}, "run_times": ["structure search with the learned potential PET-MAD and D3 (124 atoms): 191 s on 16 vCPUs (AMD EPYC).", "r²SCAN+rVV10 potentials and edges of a bulk crystal in our DFT code, 2 runs (8 to 10 atoms): 7 to 9 s each on 16 vCPUs (AMD EPYC, Intel Xeon).", "HSE06 band edges of a bulk crystal in our DFT code, 2 runs (8 to 10 atoms): 12 to 19 s each on 16 vCPUs (AMD EPYC, Intel Xeon).", "r²SCAN+rVV10 relaxation of a slab in our DFT code, 3 runs (60 to 124 atoms): 32 to 577 s each on 16 vCPUs (AMD EPYC, Intel Xeon).", "r²SCAN+rVV10 single point of a slab in our DFT code, 3 runs (60 to 124 atoms): 40 to 176 s each on 16 vCPUs (AMD EPYC, Intel Xeon)."]}